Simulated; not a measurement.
{"formula": "KTlTe5", "space_group": "Cm", "property": "orbital make-up of the electronic states", "method": {"name": "r²SCAN+rVV10, with Löwdin's projections of the states", "program": "our DFT code", "known_error": "In our tests on 61 crystals, our DFT code and VASP agreed within 0.05 eV on a centre and 1 point on a share nine times in ten, but another choice of orbitals often changes a share by 10 to 60% of itself, and typically moves a centre by 0.1 eV, or by 0.3 for an early metal's d and 0.7 for a metal's p."}, "notes": ["Our DFT code projects the states on free atoms' orbitals, made orthogonal by Löwdin's method, and our own script averages over energy, so counts and shares are approximate.", "A shell's centre is the mean energy of the middle 80% of its filled states, over all its element's atoms, and its marks are the means around their 10% and 90% points. Its count includes its share of the bonds, so a formally empty shell has one too.", "Energies are from the Fermi level, and states are counted down to −17 eV. A shell may have gaps between its marks, so its centre is a mean and needn't be a level. Weight in a distant band can pull a mark far out, and the centre too.", "Densities of states are of both spins, and are converged to about 5%, except beside narrow peaks and in dips. Those at the Fermi level are averaged over about 0.1 eV, so beside a steep edge they take in its tail.", "The empty d shell of K isn't projected on, though those of Ca, Sr and Ba are. So the other atoms' figures take in part of that weight, and can read up to about a fifth higher than they would beside one of those three.", "The rest of the states lies in shells that aren't named, such as most elements' outer s, or in no orbital, as between the atoms. Most metals' empty p shells aren't projected on, so their neighbours' counts and shares take in part of that weight.", "These states are calculated without spin–orbit coupling, which would split Te 5p and Tl 6p."], "caution": "The crystal's structure or ground state is in some doubt; see the notes after the results.", "structure": {"cell": {"a": 11.158, "b": 8.833, "c": 5.655, "beta": 115.95}, "sites": [["K", "2a", 0, 0, 0], ["Tl", "2a", 0.3788, 0, 0.7079], ["Te", "2a", 0.6837, 0, 0.3367], ["Te", "4b", 0.0825, 0.2528, 0.5793], ["Te", "4b", 0.278, 0.2474, 0.1028]], "relaxed_in": "r²SCAN+rVV10", "starting_structure": "a guess, made by putting other elements into another crystal's structure, and relaxing or resizing it with learned potentials"}, "values": {"filled_shells": {"K 3p": {"electrons_per_atom": 6.0, "centre_eV": -14.46, "lower_mark_eV": -14.5, "upper_mark_eV": -14.4}, "Tl 6s": {"electrons_per_atom": 1.9, "centre_eV": -5.38, "lower_mark_eV": -6.2, "upper_mark_eV": -1.9}, "Tl 6p": {"electrons_per_atom": 1.1, "centre_eV": null, "lower_mark_eV": null, "upper_mark_eV": -1.2}, "Te 5s": {"electrons_per_atom": 1.9, "centre_eV": -11.24, "lower_mark_eV": -13.0, "upper_mark_eV": -7.2}, "Te 5p": {"electrons_per_atom": 4.2, "centre_eV": -2.8, "lower_mark_eV": -6.0, "upper_mark_eV": -0.9}}, "states_at_the_fermi_level_per_eV_per_atom": 0.016, "mean_states_per_eV_per_atom_in_ranges_from_the_fermi_level": {"−1.5 to 0 eV": 0.54, "−0.3 to 0 eV": 0.018, "0 to 0.3 eV": 0.075, "0 to 1.5 eV": 0.36}, "shares_at_the_fermi_level_percent": {"Te 5p": 87, "Te 5s": 6, "Tl 6p": 4, "the rest": 3}, "states_at_the_fermi_level_per_eV_per_atom_of_its_element": {"Tl 6s": 0.0, "Tl 6p": 0.005, "Te 5s": 0.001, "Te 5p": 0.019}}, "ground_state": {"method": "r²SCAN+rVV10", "program": "our DFT code", "energy_above_hull_meV_per_atom": 6, "magnetic_order": "none"}, "notes_on_the_results": {"notes": ["Part of Tl 6p lies far down, among the s bands, which pull its lower mark down to −12.3 eV, and can pull its centre too, which comes out at −3.96 eV, so neither is given as a value.", "Within 1.5 eV of the Fermi level the density of states, per eV and atom and averaged over about 0.1 eV, is highest (0.88) at the lower end of that range. Within 1.5 eV of the Fermi level it is lowest (0.007) at −0.05 eV.", "The remaining notes are on the crystal's structure and ground state.", "The ground state's bands, in r²SCAN+rVV10, touch or overlap only slightly, and that functional can close a real gap."]}, "run_times": {"this_property": ["Our DFT code, r²SCAN+rVV10 single point with density of states (7 atoms, 150 k-points, 1,300-point k-mesh for the density of states): 37 s on 16 vCPUs (AMD EPYC)."]}}